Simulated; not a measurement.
{"series": "Cu clusters on bare Si₀.₅Ge₀.₅(100), with buckled dimers (p(2×2))", "what_changes": "the number of atoms", "about": "These values are gathered from the members' own records, and the series may have further members that aren't given here. A pair of members is compared in the methods that have both. The methods disagree on it if two put it in opposite orders, each by more than any stated margin, and it's otherwise too close to tell if one is within that margin. Signs are counted likewise. A percentage is null where the mean size is within the margin. Agreement between methods doesn't show that they're right.", "quantities": [{"quantity": "heaped less flat, for the whole cluster (positive if flat is lower), in eV", "methods_and_checks": ["Slab DFT in our DFT code, on the lowest flat and heaped clusters that a search with learned potentials and DFT found. Each semilocal method relaxed those, and any hybrid's or VASP's values are single points. A positive binding is a gain. One that breaks or much stretches a bond of the slab counts as reacted, and is used only where no other was found, or where most clusters react. A cluster is heaped if an atom sits on top of others, or stands over 1.2 Å above one and clearly further from the slab, so an upright one counts. Any other is called flat, and can be tilted, puckered or even three-dimensional. Either may be a saddle. This method missed our own marks against measurements. In r²SCAN+rVV10, dimers' binding on metals had a median error of 47% (0.09 eV; always guessing the measured median gives 34%), too strong in 6 of 14, with the right sign in 10 of 11 changes over 0.1 eV. Lone atoms' binding, nearly all on metals, had a median error of 26% (0.53 eV; always guessing the measured median gives 15%), too strong in 21 of 26, with the right sign in 48 of 62 changes over 0.1 eV. Whether the flat cluster of six is the lower gave the observed wetting in 50 of 59 pairs, and wrongly said 'wets' in 9 and 'does not wet' in 0, while guessing that metals alone are wetted gets 50. No nitride, silica or passivated face was among these. The search can miss a form's lowest cluster, and the slab, its mesh or a sheet's cell can be too small. A search of twice the effort from another seed, on 25 random pairs whose surface mostly stays intact, ended over 0.1 eV lower for 8 of 129 structures and as much higher for 1 (by at most 1.2 eV, or 11% of that one's binding against free atoms). It found 6 forms that the first hadn't, and missed 3. With a denser mesh (and a metal one layer thicker) or a wider sheet, the binding per atom of 12 clusters of four against free atoms moved by at most 0.09 eV (2%). Heaped less flat moved by at most 0.11 eV (10% of its mean size), but for one case whose new search missed the lowest heap, by 2.0 eV."], "members": [{"member": "2 atoms", "note": "Its heaped form reaches 2.4 Å deeper than the flat one, into the surface or a hollow of it, and so isn't a mound on top. Its own record lists doubts.", "r²SCAN+rVV10": 0.1, "PBEsol": -0.04, "rev-vdW-DF2": 0.11, "HSE06+D3(BJ)": 0.1}, {"member": "3 atoms", "note": "Its heaped form reaches 2.5 Å deeper than the flat one, into the surface or a hollow of it, and so isn't a mound on top. Its own record lists doubts.", "r²SCAN+rVV10": 0.1, "PBEsol": -0.03, "rev-vdW-DF2": 0.13}, {"member": "4 atoms", "note": "Its heaped form reaches 2.4 Å deeper than the flat one, into the surface or a hollow of it, and so isn't a mound on top. Its own record lists doubts.", "r²SCAN+rVV10": 0.26, "PBEsol": 0.06, "rev-vdW-DF2": 0.26, "HSE06+D3(BJ)": 0.38}, {"member": "5 atoms", "note": "Its heaped form reaches 2.5 Å deeper than the flat one, into the surface or a hollow of it, and so isn't a mound on top. Its own record lists doubts.", "r²SCAN+rVV10": -0.08, "PBEsol": -0.27, "rev-vdW-DF2": -0.04}, {"member": "6 atoms", "note": "Its heaped form reaches 2.8 Å deeper than the flat one, into the surface or a hollow of it, and so isn't a mound on top. Its own record lists doubts.", "r²SCAN+rVV10": 0.25, "PBEsol": 0.05, "HSE06+D3(BJ)": 0.33}], "agreement": {"margin": 0.05, "all methods": {"on_each_member's_sign": {"agree": 1, "disagree": 0, "too_close_to_tell": 4}, "on_each_pair's_order": {"agree": 8, "disagree": 0, "too_close_to_tell": 2}}, "PBEsol against r²SCAN+rVV10": {"on_each_member's_sign": {"agree": 2, "disagree": 0, "too_close_to_tell": 3}, "on_each_pair's_order": {"agree": 8, "disagree": 0, "too_close_to_tell": 2}, "mean_difference": -0.172, "mean_absolute_difference_as_percent_of_the_mean_size": 108.9, "mean_absolute_difference_in_changes_between_members_as_percent_of_their_mean_size": 24.1}, "rev-vdW-DF2 against r²SCAN+rVV10": {"on_each_member's_sign": {"agree": 3, "disagree": 0, "too_close_to_tell": 1}, "on_each_pair's_order": {"agree": 5, "disagree": 0, "too_close_to_tell": 1}, "mean_difference": 0.02, "mean_absolute_difference_as_percent_of_the_mean_size": 14.8, "mean_absolute_difference_in_changes_between_members_as_percent_of_their_mean_size": 13.7}, "HSE06+D3(BJ) against r²SCAN+rVV10": {"on_each_member's_sign": {"agree": 3, "disagree": 0}, "on_each_pair's_order": {"agree": 2, "disagree": 0, "too_close_to_tell": 1}, "mean_difference": 0.0667, "mean_absolute_difference_as_percent_of_the_mean_size": 32.8, "mean_absolute_difference_in_changes_between_members_as_percent_of_their_mean_size": 75.0}}}, {"quantity": "binding of the last atom, against a lone adatom, in eV", "methods_and_checks": ["Slab DFT in our DFT code, on the lowest flat and heaped clusters that a search with learned potentials and DFT found. Each semilocal method relaxed those, and any hybrid's or VASP's values are single points. A positive binding is a gain. One that breaks or much stretches a bond of the slab counts as reacted, and is used only where no other was found, or where most clusters react. A cluster is heaped if an atom sits on top of others, or stands over 1.2 Å above one and clearly further from the slab, so an upright one counts. Any other is called flat, and can be tilted, puckered or even three-dimensional. Either may be a saddle. This method missed our own marks against measurements. In r²SCAN+rVV10, dimers' binding on metals had a median error of 47% (0.09 eV; always guessing the measured median gives 34%), too strong in 6 of 14, with the right sign in 10 of 11 changes over 0.1 eV. Lone atoms' binding, nearly all on metals, had a median error of 26% (0.53 eV; always guessing the measured median gives 15%), too strong in 21 of 26, with the right sign in 48 of 62 changes over 0.1 eV. Whether the flat cluster of six is the lower gave the observed wetting in 50 of 59 pairs, and wrongly said 'wets' in 9 and 'does not wet' in 0, while guessing that metals alone are wetted gets 50. No nitride, silica or passivated face was among these. The search can miss a form's lowest cluster, and the slab, its mesh or a sheet's cell can be too small. A search of twice the effort from another seed, on 25 random pairs whose surface mostly stays intact, ended over 0.1 eV lower for 8 of 129 structures and as much higher for 1 (by at most 1.2 eV, or 11% of that one's binding against free atoms). It found 6 forms that the first hadn't, and missed 3. With a denser mesh (and a metal one layer thicker) or a wider sheet, the binding per atom of 12 clusters of four against free atoms moved by at most 0.09 eV (2%). Heaped less flat moved by at most 0.11 eV (10% of its mean size), but for one case whose new search missed the lowest heap, by 2.0 eV."], "members": [{"member": "2 atoms", "note": "Its heaped form reaches 2.4 Å deeper than the flat one, into the surface or a hollow of it, and so isn't a mound on top. Its own record lists doubts.", "r²SCAN+rVV10": 0.53, "PBEsol": 0.76, "rev-vdW-DF2": 0.87, "HSE06+D3(BJ)": 0.72}, {"member": "3 atoms", "note": "Its heaped form reaches 2.5 Å deeper than the flat one, into the surface or a hollow of it, and so isn't a mound on top. Its own record lists doubts.", "r²SCAN+rVV10": 0.59, "PBEsol": 0.57, "rev-vdW-DF2": 0.55}, {"member": "4 atoms", "note": "Its heaped form reaches 2.4 Å deeper than the flat one, into the surface or a hollow of it, and so isn't a mound on top. Its own record lists doubts.", "r²SCAN+rVV10": 0.57, "PBEsol": 0.77, "rev-vdW-DF2": 0.86}], "agreement": {"margin": 0.05, "all methods": {"on_each_member's_sign": {"agree": 3, "disagree": 0}, "on_each_pair's_order": {"agree": 0, "disagree": 1, "too_close_to_tell": 2}}, "PBEsol against r²SCAN+rVV10": {"on_each_member's_sign": {"agree": 3, "disagree": 0}, "on_each_pair's_order": {"agree": 0, "disagree": 1, "too_close_to_tell": 2}, "mean_difference": 0.137, "mean_absolute_difference_as_percent_of_the_mean_size": 26.6, "mean_absolute_difference_in_changes_between_members_as_percent_of_their_mean_size": null}, "rev-vdW-DF2 against r²SCAN+rVV10": {"on_each_member's_sign": {"agree": 3, "disagree": 0}, "on_each_pair's_order": {"agree": 0, "disagree": 1, "too_close_to_tell": 2}, "mean_difference": 0.197, "mean_absolute_difference_as_percent_of_the_mean_size": 39.6, "mean_absolute_difference_in_changes_between_members_as_percent_of_their_mean_size": null}}}, {"quantity": "energy per atom over the bulk metal, in eV", "methods_and_checks": ["Slab DFT in our DFT code, on the lowest flat and heaped clusters that a search with learned potentials and DFT found. Each semilocal method relaxed those, and any hybrid's or VASP's values are single points. A positive binding is a gain. One that breaks or much stretches a bond of the slab counts as reacted, and is used only where no other was found, or where most clusters react. A cluster is heaped if an atom sits on top of others, or stands over 1.2 Å above one and clearly further from the slab, so an upright one counts. Any other is called flat, and can be tilted, puckered or even three-dimensional. Either may be a saddle. This method missed our own marks against measurements. In r²SCAN+rVV10, dimers' binding on metals had a median error of 47% (0.09 eV; always guessing the measured median gives 34%), too strong in 6 of 14, with the right sign in 10 of 11 changes over 0.1 eV. Lone atoms' binding, nearly all on metals, had a median error of 26% (0.53 eV; always guessing the measured median gives 15%), too strong in 21 of 26, with the right sign in 48 of 62 changes over 0.1 eV. Whether the flat cluster of six is the lower gave the observed wetting in 50 of 59 pairs, and wrongly said 'wets' in 9 and 'does not wet' in 0, while guessing that metals alone are wetted gets 50. No nitride, silica or passivated face was among these. The search can miss a form's lowest cluster, and the slab, its mesh or a sheet's cell can be too small. A search of twice the effort from another seed, on 25 random pairs whose surface mostly stays intact, ended over 0.1 eV lower for 8 of 129 structures and as much higher for 1 (by at most 1.2 eV, or 11% of that one's binding against free atoms). It found 6 forms that the first hadn't, and missed 3. With a denser mesh (and a metal one layer thicker) or a wider sheet, the binding per atom of 12 clusters of four against free atoms moved by at most 0.09 eV (2%). Heaped less flat moved by at most 0.11 eV (10% of its mean size), but for one case whose new search missed the lowest heap, by 2.0 eV."], "members": [{"member": "2 atoms", "note": "Its heaped form reaches 2.4 Å deeper than the flat one, into the surface or a hollow of it, and so isn't a mound on top. Its own record lists doubts.", "r²SCAN+rVV10": 0.79, "PBEsol": 0.77, "rev-vdW-DF2": 0.7}, {"member": "3 atoms", "note": "Its heaped form reaches 2.5 Å deeper than the flat one, into the surface or a hollow of it, and so isn't a mound on top. Its own record lists doubts.", "r²SCAN+rVV10": 0.68, "PBEsol": 0.71, "rev-vdW-DF2": 0.66}, {"member": "4 atoms", "note": "Its heaped form reaches 2.4 Å deeper than the flat one, into the surface or a hollow of it, and so isn't a mound on top. Its own record lists doubts.", "r²SCAN+rVV10": 0.64, "PBEsol": 0.63, "rev-vdW-DF2": 0.57}, {"member": "5 atoms", "note": "Its heaped form reaches 2.5 Å deeper than the flat one, into the surface or a hollow of it, and so isn't a mound on top. Its own record lists doubts.", "r²SCAN+rVV10": 0.62, "PBEsol": 0.6, "rev-vdW-DF2": 0.58}, {"member": "6 atoms", "note": "Its heaped form reaches 2.8 Å deeper than the flat one, into the surface or a hollow of it, and so isn't a mound on top. Its own record lists doubts.", "r²SCAN+rVV10": 0.59, "PBEsol": 0.56, "rev-vdW-DF2": 0.54}], "agreement": {"margin": 0.04, "all methods": {"on_each_member's_sign": {"agree": 5, "disagree": 0}, "on_each_pair's_order": {"agree": 5, "disagree": 0, "too_close_to_tell": 5}}, "PBEsol against r²SCAN+rVV10": {"on_each_member's_sign": {"agree": 5, "disagree": 0}, "on_each_pair's_order": {"agree": 7, "disagree": 0, "too_close_to_tell": 3}, "mean_difference": -0.01, "mean_absolute_difference_as_percent_of_the_mean_size": 3.3, "mean_absolute_difference_in_changes_between_members_as_percent_of_their_mean_size": 28.3}, "rev-vdW-DF2 against r²SCAN+rVV10": {"on_each_member's_sign": {"agree": 5, "disagree": 0}, "on_each_pair's_order": {"agree": 5, "disagree": 0, "too_close_to_tell": 5}, "mean_difference": -0.054, "mean_absolute_difference_as_percent_of_the_mean_size": 8.1, "mean_absolute_difference_in_changes_between_members_as_percent_of_their_mean_size": 37.0}}}]}